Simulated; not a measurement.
{"series": "Thermal ALD from MoO2Br2 and SiH4", "what_changes": "the film or its face", "about": "These values are gathered from the members' own records, and the series may have further members that aren't given here. A pair of members is compared in the methods that have both. The methods disagree on it if two put it in opposite orders, each by more than any stated margin, and it's otherwise too close to tell if one is within that margin. Signs are counted likewise. A percentage is null where the mean size is within the margin. Agreement between methods doesn't show that they're right.", "quantities": [{"quantity": "the lowest temperature at which the film grows, limited or not, in K", "methods_and_checks": ["Our own mean-field simulations of thermal ALD on one face of the film, every 25 °C from 50 to 650 °C, with rate constants from plane-wave DFT: rev-vdW-DF2's structures and vibrations, and each functional's single points. Doses are 10 Pa of the precursor for 2 s and 100 Pa of each co-reactant for 10 s. optB88-vdW is close kin to rev-vdW-DF2, and RPBE has no dispersion, which can give a molecule a false barrier to landing. The model has only the film's own surface and buries free carbon only where a quantity says so, so it can miss the decomposition that ends a real window. It assumes that by-products never return, so that an uphill cycle can run, that a dose of Si or B limits itself, and that just one layer of a compound film can react in a cycle, and mixes freely. It also assumes that H and a co-reactant's own species don't crowd the precursor's, though in DFT's layers they do. Many windows rest on that, so a note gives rev-vdW-DF2's value with shared crowding where it differs. Each cycle has its own list of steps, whose choice can change a carbon-bearing precursor's growth hundreds of times, and decide whether there is any. A full layer can jam, since a step's products need their whole size in it, which can give a false lack of growth. Growth can be very sensitive to those sizes: making one residue 7% smaller cut one cycle's a hundredfold, and giving fragments that differ only in H their own sizes, in place of one, moved some onsets by over 200 K, in several functionals alike. Growth counts as the film's where it's near its composition, the precursor doesn't go on depositing with its residues, and no one foreign solid stays favoured, with over one atom a nm² of its foreign elements on the face, through all the doses (in unlimited growth, the precursor's) of the last cycle, or of most of the last ones where they swing. One usually is after some dose, so a real film may be impure. Growth doesn't count as self-limited where a longer dose of the precursor, or of a co-reactant with Al or Zn, was found to raise the deposit steeply, to several layers. All four functionals put every checked deposition from a halide, a carbonyl or RuO4 too far uphill, by about half of its enthalpy's mean size, so a lack of growth, or etching, may be false even where they agree. This model missed our pass mark against published processes (70% of each outcome right, and temperatures within 50 K, better than guessing their median and 75% in order). So did an earlier version, whose cases guided its changes. It ran at its own doses, on flat faces, and is fitted to no case, but wasn't built blind to any. Growth counted, self-limited or not, at any temperature that the paper tried, unless one foreign solid stayed favoured. The figures are rev-vdW-DF2's. Its new cases are too few for a pass. Of 6 processes that grew the metal, it grew it in 3, but all of those are just old cases with one more dose. In 6 that grew an oxide or a nitride, it grew no metal, but nothing else either. For 7 precursors, its temperatures of decomposition were a mean 219 K from the published ones (42% of the absolute temperature; +162 K with its sign), or 120 K (23%; +40 K) if their carbon can become graphite, against 85 K for guessing their median. Many of the published ones are only upper bounds, and one is disputed. On the old cases, which are no test of the changes, it grew the metal in 19 of the 24 that did (RPBE in 4, and rev-vdW-DF2 in 2 if every adsorbate crowds every other), and wrongly in 3 of the 11 that didn't. It was off by 78 K (16%; +58 K) in 18 lowest reported temperatures of growth, against 47 K for guessing, and by 267 K (50%; +255 K) in 8 of decomposition, or 126 K (24%; +37 K) with graphite, against 86 K. Temperatures outside 50 to 650 °C count as those ends, and without graphite 9 of the 15 precursors didn't decompose below 650 °C. Most of the processes that grew the metal burn the ligands of Ru, Rh or Ir, and none confirms the model's growth from a chloride, or of a silicide or an aluminide. The model also missed our pass mark on published processes for Co, Cu, Ni, Pt, W and four nitrides, with no silicide or aluminide among them. They were listed beforehand, but the model was then changed after runs on closely related cycles, and a few weren't calculated. In rev-vdW-DF2 it grew the metal in 13 of 15 that did (7 if every adsorbate crowds every other, and 4 in RPBE), though two of those were only a Cu precursor's own decomposition. The count stayed at 13 until more of nitrogen's steps were added, which made it 14, but that came after these results had been seen, so the gain is no test. It grew the metal in just 2 of 12 more that had been set aside as poorer tests. It grew a conducting nitride in 2 of 10 that did, and only from 450 °C. Of 28 that gave an oxide, another nitride or nothing, it wrongly grew the conductor in 11 (4 with that crowding), and nothing in 14. With O₂ or O₃ as the only co-reactant, all 12 processes of Co, Cu, Ni and W really gave oxides, but it gave the metal in 7. It was off by a mean 122 K (23% of the absolute temperature; +89 K with its sign) in 11 lowest reported temperatures of growth, most of all on the nitrides, against 79 K for guessing their median. In 11 temperatures of decomposition, many only bounds and none on Cu or Ni, it was off by 264 K (51%; +264 K), or 135 K (26%; +84 K) with graphite, against 66 K. Those figures count as 650 °C the 2 that didn't grow below that, and the 7 that didn't decompose (1 with graphite)."], "members": [{"member": "Mo(110)", "note": "None up to 923 K in rev-vdW-DF2, r²SCAN+rVV10 and optB88-vdW. The cycles already deposit from 798 K in RPBE (solid Mo3Si), and only the favouring of that solid keeps this from counting. How much of it would form wasn't calculated. SiO leaves as fast as its vapour pressure in the model allows at 525 to 550 °C in RPBE. That rate is an upper bound, and the pressure can be several powers of ten off, so any etching, onset or end of growth there is unsure. Near or below the simulated amounts of O*, DFT's layers rebuild the face or react, so their saturation is unsure, and a real face may go on reacting.", "RPBE": 823.0}, {"member": "Mo(111)", "note": "None up to 923 K in rev-vdW-DF2, r²SCAN+rVV10 and optB88-vdW. The cycles already deposit from 723 K in RPBE (solid SiO2), and only the favouring of that solid keeps this from counting. How much of it would form wasn't calculated. MoO2Br or SiO leaves as fast as its vapour pressure in the model allows at 550 to 650 °C in rev-vdW-DF2; 525 to 550 °C in r²SCAN+rVV10; 500 to 650 °C in optB88-vdW; 425 to 525 °C in RPBE. That rate is an upper bound, and the pressure can be several powers of ten off, so any etching, onset or end of growth there is unsure. In rev-vdW-DF2 at 250 to 625 °C the cycles leave over 1.5 units of adsorbed oxide on each nm². Its crowding is from DFT's layers, which from 5 or 6 units a nm² are two storeys of linked oxide, so a real face may go on oxidising. Those curves are unsure among O*, and any oxyhalides keep their footprints. ", "RPBE": 798.0}, {"member": "Mo(321)", "note": "None up to 923 K in rev-vdW-DF2, r²SCAN+rVV10 and optB88-vdW. The cycles already deposit from 848 K in rev-vdW-DF2 (solid SiO2), 873 K in optB88-vdW (solid SiO2) and 723 K in RPBE (solid SiO2), and only the favouring of that solid keeps this from counting. How much of it would form wasn't calculated. In the model all sites are alike, and each fragment and top has the best place that was found, so on this face every site can act as the step's edge, and the terraces have no paths of their own. MoO3 or SiO leaves as fast as its vapour pressure in the model allows at 550 to 650 °C in rev-vdW-DF2; 550 to 650 °C in optB88-vdW; 425 to 525 °C in RPBE. That rate is an upper bound, and the pressure can be several powers of ten off, so any etching, onset or end of growth there is unsure. In rev-vdW-DF2 at 100 °C the cycles leave over 1.5 units of adsorbed oxide on each nm². It's crowded by its footprint, a rough rule on which the growth can depend strongly. Near or below the simulated amounts of O*, DFT's layers rebuild the face or react, so their saturation is unsure, and a real face may go on reacting.", "RPBE": 798.0}, {"member": "Mo₃Si(110)", "note": "None up to 923 K in rev-vdW-DF2, r²SCAN+rVV10, optB88-vdW and RPBE. SiO leaves as fast as its vapour pressure in the model allows at 550 to 650 °C in rev-vdW-DF2; 550 to 650 °C in optB88-vdW; 425 to 550 °C in RPBE. That rate is an upper bound, and the pressure can be several powers of ten off, so any etching, onset or end of growth there is unsure. Near or below the simulated amounts of O*, DFT's layers rebuild the face or react, so their saturation is unsure, and a real face may go on reacting."}, {"member": "Mo₅Si₃(110)", "note": "None up to 923 K in rev-vdW-DF2, r²SCAN+rVV10, optB88-vdW and RPBE. MoOBr2 or SiO leaves as fast as its vapour pressure in the model allows at 550 to 650 °C in rev-vdW-DF2; 375 °C in r²SCAN+rVV10; 550 to 650 °C in optB88-vdW; 425 to 550 °C in RPBE. That rate is an upper bound, and the pressure can be several powers of ten off, so any etching, onset or end of growth there is unsure. Near or below the simulated amounts of O*, DFT's layers rebuild the face or react, so their saturation is unsure, and a real face may go on reacting."}, {"member": "hexagonal MoSi₂(10-11)", "note": "None up to 923 K in rev-vdW-DF2, r²SCAN+rVV10 and optB88-vdW. The cycles already deposit from 848 K in rev-vdW-DF2 (solid SiO2), 873 K in optB88-vdW (solid SiO2) and 723 K in RPBE (solid SiO2), and only the favouring of that solid keeps this from counting. How much of it would form wasn't calculated. MoOBr3 or SiO leaves as fast as its vapour pressure in the model allows at 550 to 650 °C in rev-vdW-DF2; 75 and 550 to 650 °C in optB88-vdW; 425 to 525 °C in RPBE. That rate is an upper bound, and the pressure can be several powers of ten off, so any etching, onset or end of growth there is unsure. Near or below the simulated amounts of O*, DFT's layers rebuild the face or react, so their saturation is unsure, and a real face may go on reacting.", "RPBE": 798.0}, {"member": "tetragonal MoSi₂(110)", "note": "None up to 923 K in rev-vdW-DF2, r²SCAN+rVV10 and optB88-vdW. The cycles already deposit from 873 K in rev-vdW-DF2 (solid SiO2), 873 K in optB88-vdW (solid SiO2) and 723 K in RPBE (solid SiO2), and only the favouring of that solid keeps this from counting. How much of it would form wasn't calculated. MoO2Br or SiO leaves as fast as its vapour pressure in the model allows at 550 to 650 °C in rev-vdW-DF2; 500 and 550 to 650 °C in optB88-vdW; 425 to 550 °C in RPBE. That rate is an upper bound, and the pressure can be several powers of ten off, so any etching, onset or end of growth there is unsure.", "RPBE": 773.0}, {"member": "tetragonal MoSi₂(112)", "note": "None up to 923 K in rev-vdW-DF2, r²SCAN+rVV10, optB88-vdW and RPBE. The cycles already deposit from 848 K in rev-vdW-DF2 (solid SiO2) and 873 K in optB88-vdW (solid SiO2), and only the favouring of that solid keeps this from counting. How much of it would form wasn't calculated. SiO leaves as fast as its vapour pressure in the model allows at 550 to 650 °C in rev-vdW-DF2; 550 to 650 °C in optB88-vdW; 425 to 475 °C in RPBE. That rate is an upper bound, and the pressure can be several powers of ten off, so any etching, onset or end of growth there is unsure. Near or below the simulated amounts of O*, DFT's layers rebuild the face or react, so their saturation is unsure, and a real face may go on reacting."}]}, {"quantity": "the width of the film's window of self-limited growth up to 400 °C, in K (25 for each temperature in it)", "methods_and_checks": ["Our own mean-field simulations of thermal ALD on one face of the film, every 25 °C from 50 to 650 °C, with rate constants from plane-wave DFT: rev-vdW-DF2's structures and vibrations, and each functional's single points. Doses are 10 Pa of the precursor for 2 s and 100 Pa of each co-reactant for 10 s. optB88-vdW is close kin to rev-vdW-DF2, and RPBE has no dispersion, which can give a molecule a false barrier to landing. The model has only the film's own surface and buries free carbon only where a quantity says so, so it can miss the decomposition that ends a real window. It assumes that by-products never return, so that an uphill cycle can run, that a dose of Si or B limits itself, and that just one layer of a compound film can react in a cycle, and mixes freely. It also assumes that H and a co-reactant's own species don't crowd the precursor's, though in DFT's layers they do. Many windows rest on that, so a note gives rev-vdW-DF2's value with shared crowding where it differs. Each cycle has its own list of steps, whose choice can change a carbon-bearing precursor's growth hundreds of times, and decide whether there is any. A full layer can jam, since a step's products need their whole size in it, which can give a false lack of growth. Growth can be very sensitive to those sizes: making one residue 7% smaller cut one cycle's a hundredfold, and giving fragments that differ only in H their own sizes, in place of one, moved some onsets by over 200 K, in several functionals alike. Growth counts as the film's where it's near its composition, the precursor doesn't go on depositing with its residues, and no one foreign solid stays favoured, with over one atom a nm² of its foreign elements on the face, through all the doses (in unlimited growth, the precursor's) of the last cycle, or of most of the last ones where they swing. One usually is after some dose, so a real film may be impure. Growth doesn't count as self-limited where a longer dose of the precursor, or of a co-reactant with Al or Zn, was found to raise the deposit steeply, to several layers. All four functionals put every checked deposition from a halide, a carbonyl or RuO4 too far uphill, by about half of its enthalpy's mean size, so a lack of growth, or etching, may be false even where they agree. This model missed our pass mark against published processes (70% of each outcome right, and temperatures within 50 K, better than guessing their median and 75% in order). So did an earlier version, whose cases guided its changes. It ran at its own doses, on flat faces, and is fitted to no case, but wasn't built blind to any. Growth counted, self-limited or not, at any temperature that the paper tried, unless one foreign solid stayed favoured. The figures are rev-vdW-DF2's. Its new cases are too few for a pass. Of 6 processes that grew the metal, it grew it in 3, but all of those are just old cases with one more dose. In 6 that grew an oxide or a nitride, it grew no metal, but nothing else either. For 7 precursors, its temperatures of decomposition were a mean 219 K from the published ones (42% of the absolute temperature; +162 K with its sign), or 120 K (23%; +40 K) if their carbon can become graphite, against 85 K for guessing their median. Many of the published ones are only upper bounds, and one is disputed. On the old cases, which are no test of the changes, it grew the metal in 19 of the 24 that did (RPBE in 4, and rev-vdW-DF2 in 2 if every adsorbate crowds every other), and wrongly in 3 of the 11 that didn't. It was off by 78 K (16%; +58 K) in 18 lowest reported temperatures of growth, against 47 K for guessing, and by 267 K (50%; +255 K) in 8 of decomposition, or 126 K (24%; +37 K) with graphite, against 86 K. Temperatures outside 50 to 650 °C count as those ends, and without graphite 9 of the 15 precursors didn't decompose below 650 °C. Most of the processes that grew the metal burn the ligands of Ru, Rh or Ir, and none confirms the model's growth from a chloride, or of a silicide or an aluminide. The model also missed our pass mark on published processes for Co, Cu, Ni, Pt, W and four nitrides, with no silicide or aluminide among them. They were listed beforehand, but the model was then changed after runs on closely related cycles, and a few weren't calculated. In rev-vdW-DF2 it grew the metal in 13 of 15 that did (7 if every adsorbate crowds every other, and 4 in RPBE), though two of those were only a Cu precursor's own decomposition. The count stayed at 13 until more of nitrogen's steps were added, which made it 14, but that came after these results had been seen, so the gain is no test. It grew the metal in just 2 of 12 more that had been set aside as poorer tests. It grew a conducting nitride in 2 of 10 that did, and only from 450 °C. Of 28 that gave an oxide, another nitride or nothing, it wrongly grew the conductor in 11 (4 with that crowding), and nothing in 14. With O₂ or O₃ as the only co-reactant, all 12 processes of Co, Cu, Ni and W really gave oxides, but it gave the metal in 7. It was off by a mean 122 K (23% of the absolute temperature; +89 K with its sign) in 11 lowest reported temperatures of growth, most of all on the nitrides, against 79 K for guessing their median. In 11 temperatures of decomposition, many only bounds and none on Cu or Ni, it was off by 264 K (51%; +264 K), or 135 K (26%; +84 K) with graphite, against 66 K. Those figures count as 650 °C the 2 that didn't grow below that, and the 7 that didn't decompose (1 with graphite)."], "members": [{"member": "Mo(110)", "note": "SiO leaves as fast as its vapour pressure in the model allows at 525 to 550 °C in RPBE. That rate is an upper bound, and the pressure can be several powers of ten off, so any etching, onset or end of growth there is unsure. Near or below the simulated amounts of O*, DFT's layers rebuild the face or react, so their saturation is unsure, and a real face may go on reacting.", "rev-vdW-DF2": 0.0, "r²SCAN+rVV10": 0.0, "optB88-vdW": 0.0, "RPBE": 0.0}, {"member": "Mo(111)", "note": "MoO2Br or SiO leaves as fast as its vapour pressure in the model allows at 550 to 650 °C in rev-vdW-DF2; 525 to 550 °C in r²SCAN+rVV10; 500 to 650 °C in optB88-vdW; 425 to 525 °C in RPBE. That rate is an upper bound, and the pressure can be several powers of ten off, so any etching, onset or end of growth there is unsure. In rev-vdW-DF2 at 250 to 625 °C the cycles leave over 1.5 units of adsorbed oxide on each nm². Its crowding is from DFT's layers, which from 5 or 6 units a nm² are two storeys of linked oxide, so a real face may go on oxidising. Those curves are unsure among O*, and any oxyhalides keep their footprints. ", "rev-vdW-DF2": 0.0, "r²SCAN+rVV10": 0.0, "optB88-vdW": 0.0, "RPBE": 0.0}, {"member": "Mo(321)", "note": "In the model all sites are alike, and each fragment and top has the best place that was found, so on this face every site can act as the step's edge, and the terraces have no paths of their own. MoO3 or SiO leaves as fast as its vapour pressure in the model allows at 550 to 650 °C in rev-vdW-DF2; 550 to 650 °C in optB88-vdW; 425 to 525 °C in RPBE. That rate is an upper bound, and the pressure can be several powers of ten off, so any etching, onset or end of growth there is unsure. In rev-vdW-DF2 at 100 °C the cycles leave over 1.5 units of adsorbed oxide on each nm². It's crowded by its footprint, a rough rule on which the growth can depend strongly. Near or below the simulated amounts of O*, DFT's layers rebuild the face or react, so their saturation is unsure, and a real face may go on reacting.", "rev-vdW-DF2": 0.0, "r²SCAN+rVV10": 0.0, "optB88-vdW": 0.0, "RPBE": 0.0}, {"member": "Mo₃Si(110)", "note": "SiO leaves as fast as its vapour pressure in the model allows at 550 to 650 °C in rev-vdW-DF2; 550 to 650 °C in optB88-vdW; 425 to 550 °C in RPBE. That rate is an upper bound, and the pressure can be several powers of ten off, so any etching, onset or end of growth there is unsure. Near or below the simulated amounts of O*, DFT's layers rebuild the face or react, so their saturation is unsure, and a real face may go on reacting.", "rev-vdW-DF2": 0.0, "r²SCAN+rVV10": 0.0, "optB88-vdW": 0.0, "RPBE": 0.0}, {"member": "Mo₅Si₃(110)", "note": "MoOBr2 or SiO leaves as fast as its vapour pressure in the model allows at 550 to 650 °C in rev-vdW-DF2; 375 °C in r²SCAN+rVV10; 550 to 650 °C in optB88-vdW; 425 to 550 °C in RPBE. That rate is an upper bound, and the pressure can be several powers of ten off, so any etching, onset or end of growth there is unsure. Near or below the simulated amounts of O*, DFT's layers rebuild the face or react, so their saturation is unsure, and a real face may go on reacting.", "rev-vdW-DF2": 0.0, "r²SCAN+rVV10": 0.0, "optB88-vdW": 0.0, "RPBE": 0.0}, {"member": "hexagonal MoSi₂(10-11)", "note": "MoOBr3 or SiO leaves as fast as its vapour pressure in the model allows at 550 to 650 °C in rev-vdW-DF2; 75 and 550 to 650 °C in optB88-vdW; 425 to 525 °C in RPBE. That rate is an upper bound, and the pressure can be several powers of ten off, so any etching, onset or end of growth there is unsure. Near or below the simulated amounts of O*, DFT's layers rebuild the face or react, so their saturation is unsure, and a real face may go on reacting.", "rev-vdW-DF2": 0.0, "r²SCAN+rVV10": 0.0, "optB88-vdW": 0.0, "RPBE": 0.0}, {"member": "tetragonal MoSi₂(110)", "note": "MoO2Br or SiO leaves as fast as its vapour pressure in the model allows at 550 to 650 °C in rev-vdW-DF2; 500 and 550 to 650 °C in optB88-vdW; 425 to 550 °C in RPBE. That rate is an upper bound, and the pressure can be several powers of ten off, so any etching, onset or end of growth there is unsure.", "rev-vdW-DF2": 0.0, "r²SCAN+rVV10": 0.0, "optB88-vdW": 0.0, "RPBE": 0.0}, {"member": "tetragonal MoSi₂(112)", "note": "SiO leaves as fast as its vapour pressure in the model allows at 550 to 650 °C in rev-vdW-DF2; 550 to 650 °C in optB88-vdW; 425 to 475 °C in RPBE. That rate is an upper bound, and the pressure can be several powers of ten off, so any etching, onset or end of growth there is unsure. Near or below the simulated amounts of O*, DFT's layers rebuild the face or react, so their saturation is unsure, and a real face may go on reacting.", "rev-vdW-DF2": 0.0, "r²SCAN+rVV10": 0.0, "optB88-vdW": 0.0, "RPBE": 0.0}], "agreement": {"margin": 25.0, "all methods but RPBE": {"on_each_member's_sign": {"agree": 0, "disagree": 0, "too_close_to_tell": 8}, "on_each_pair's_order": {"agree": 0, "disagree": 0, "too_close_to_tell": 28}}, "all methods": {"on_each_member's_sign": {"agree": 0, "disagree": 0, "too_close_to_tell": 8}, "on_each_pair's_order": {"agree": 0, "disagree": 0, "too_close_to_tell": 28}}, "r²SCAN+rVV10 against rev-vdW-DF2": {"on_each_member's_sign": {"agree": 0, "disagree": 0, "too_close_to_tell": 8}, "on_each_pair's_order": {"agree": 0, "disagree": 0, "too_close_to_tell": 28}, "mean_difference": 0.0, "mean_absolute_difference_as_percent_of_the_mean_size": null, "mean_absolute_difference_in_changes_between_members_as_percent_of_their_mean_size": null}, "optB88-vdW against rev-vdW-DF2": {"on_each_member's_sign": {"agree": 0, "disagree": 0, "too_close_to_tell": 8}, "on_each_pair's_order": {"agree": 0, "disagree": 0, "too_close_to_tell": 28}, "mean_difference": 0.0, "mean_absolute_difference_as_percent_of_the_mean_size": null, "mean_absolute_difference_in_changes_between_members_as_percent_of_their_mean_size": null}, "RPBE against rev-vdW-DF2": {"on_each_member's_sign": {"agree": 0, "disagree": 0, "too_close_to_tell": 8}, "on_each_pair's_order": {"agree": 0, "disagree": 0, "too_close_to_tell": 28}, "mean_difference": 0.0, "mean_absolute_difference_as_percent_of_the_mean_size": null, "mean_absolute_difference_in_changes_between_members_as_percent_of_their_mean_size": null}}}]}